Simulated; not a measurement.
{"formula": "Sc5Pd9Si7", "space_group": "P-6", "property": "Bader charges", "method": {"name": "r²SCAN, with Bader's analysis of the density", "program": "our DFT code", "known_error": "In our tests on over 100 crystals, our DFT code's and VASP's mean charges of an element differed by 0.01 e in the median, and by about 0.3 e at most, in perchlorates, where our DFT code's match a calculation with all the electrons."}, "notes": ["Sites are numbered by element in the order of the structure's list, and are given only where an element's atoms differ by 0.05 e or more.", "A Bader charge is not an oxidation state: in a salt it's usually smaller, and in an alloy it also counts how the atoms share the space.", "Our own script averages the atoms' charges, and gives any maximum of the density on a bond between two like atoms of a non-metal or metalloid to those atoms.", "Electrons between the atoms, as in an electride, count as an atom's unless the density has a maximum there."], "structure": {"cell": {"a": 9.937, "c": 3.905}, "sites": [["Sc", "1a", 0, 0, 0], ["Sc", "1d", "1/3", "2/3", 0.5], ["Sc", "3j", 0.4393, 0.2089, 0], ["Pd", "3j", 0.1125, 0.7309, 0], ["Pd", "3k", 0.0267, 0.2637, 0.5], ["Pd", "3k", 0.499, 0.454, 0.5], ["Si", "1f", "2/3", "1/3", 0.5], ["Si", "3j", 0.0944, 0.4775, 0], ["Si", "3k", 0.2367, 0.2148, 0.5]], "relaxed_in": "r²SCAN", "starting_structure": "a guess, made by putting other elements into another crystal's structure, and relaxing or resizing it with learned potentials"}, "values": {"mean_charges_e": {"Sc": 1.62, "Pd": -0.91, "Si": 0.01}, "charges_of_unlike_sites_e": {"Sc1": 1.66, "Sc2": 1.63, "Sc3": 1.61, "Pd1": -0.87, "Pd2": -0.92, "Pd3": -0.93, "Si1": -0.84, "Si2": 0.14, "Si3": 0.16}, "mean_basin_volumes_Å3": {"Sc": 11.0, "Pd": 19.1, "Si": 15.3}}, "ground_state": {"method": "r²SCAN", "program": "our DFT code", "energy_above_hull_meV_per_atom": 0, "magnetic_order": "none"}, "run_times": {"this_property": ["Our DFT code, r²SCAN single point with Bader charges (21 atoms, 325 k-points): 30 s on 16 vCPUs (AMD EPYC)."]}}